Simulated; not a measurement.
{"formula": "LiAc2RuO6", "space_group": "P2_1/c", "property": "orbital make-up of the electronic states", "method": {"name": "r²SCAN, with Löwdin's projections of the states", "program": "our DFT code", "known_error": "In our tests on 61 crystals, our DFT code and VASP agreed within 0.05 eV on a centre and 1 point on a share nine times in ten, but another choice of orbitals often changes a share by 10 to 60% of itself, and typically moves a centre by 0.1 eV, or by 0.3 for an early metal's d and 0.7 for a metal's p."}, "notes": ["Our DFT code projects the states on free atoms' orbitals, made orthogonal by Löwdin's method, and our own script averages over energy, so counts and shares are approximate.", "A shell's centre is the mean energy of the middle 80% of its filled states, over all its element's atoms, and its marks are the means around their 10% and 90% points. Its count includes its share of the bonds, so a formally empty shell has one too.", "What a shell has below the lowest energy that is counted, as in the 2s bands of N, O and F, is left out, so its count can be short.", "Energies are from the valence-band top, and states are counted down to −12 eV. A shell may have gaps between its marks, so its centre is a mean and needn't be a level. Weight in a distant band can pull a mark far out, and the centre too.", "The shares of the highest filled and the lowest empty state are means over any states that are degenerate with them. Those within 0.3 eV can differ, since a flatter band nearby can outweigh that state.", "The rest of the states lies in shells that aren't named, such as most elements' outer s, or in no orbital, as between the atoms. Most metals' empty p shells aren't projected on, so their neighbours' counts and shares take in part of that weight.", "The d shell of Ac is wide enough to take in part of the neighbours' states, so its weight in the filled states can be too high.", "The f shell of Ac is empty in the free atom, so its count is mixed in from other states, and its weight in the filled states depends much on the projection.", "The values leave out spin–orbit coupling.", "The remaining notes are on the crystal's structure and ground state.", "The magnetic orders were compared without spin–orbit coupling, which is strong on Ru, and can change which is lowest.", "r²SCAN can choose the wrong magnetic order, or give one to a crystal that really has none."], "caution": "The crystal's structure or ground state is in some doubt; see the notes after the results.", "structure": {"cell": {"a": 5.678, "b": 5.602, "c": 9.76, "beta": 125.5}, "sites": [["Li", "2a", 0, 0, 0], ["Ac", "4e", 0.2517, 0.0091, 0.7494], ["Ru", "2d", 0.5, 0, 0.5], ["O", "4e", 0.2031, 0.0027, 0.2582], ["O", "4e", 0.2773, 0.7322, 0.0291], ["O", "4e", 0.2992, 0.2453, 0.0291]], "relaxed_in": "r²SCAN", "starting_structure": "a guess, made by putting other elements into another crystal's structure, and relaxing or resizing it with learned potentials"}, "values": {"filled_shells": {"Ac 6d": {"electrons_per_atom": 1.0, "centre_eV": -3.15, "lower_mark_eV": -5.4, "upper_mark_eV": -1.1}, "Ac 5f": {"electrons_per_atom": 0.4, "centre_eV": -2.73, "lower_mark_eV": -5.0, "upper_mark_eV": -1.1}, "Ru 4d": {"electrons_per_atom": 5.5, "centre_eV": -4.2, "lower_mark_eV": -5.8, "upper_mark_eV": -0.3}, "O 2p": {"electrons_per_atom": 4.8, "centre_eV": -2.62, "lower_mark_eV": -5.1, "upper_mark_eV": -1.0}}, "shares_within_0.3_eV_of_the_valence_band_top_percent": {"O 2p": 53, "Ru 4d": 38, "Ac 6d": 4, "Ac 5f": 2, "the rest": 3}, "shares_within_0.3_eV_of_the_conduction_band_bottom_percent": {"Ru 4d": 62, "O 2p": 29, "Ac 6d": 5, "Ac 5f": 2, "the rest": 3}, "shares_of_the_highest_filled_state_percent": {"O 2p": 53, "Ru 4d": 40, "Ac 6d": 3, "Ac 5f": 2, "the rest": 2}, "shares_of_the_lowest_empty_state_percent": {"Ru 4d": 64, "O 2p": 24, "Ac 6d": 7, "Ac 5f": 2, "the rest": 3}}, "ground_state": {"method": "r²SCAN", "program": "our DFT code", "energy_above_hull_meV_per_atom": 0, "magnetic_order": "antiferromagnetic"}, "notes_on_the_results": {"notes": ["The remaining notes are on the crystal's structure and ground state.", "In its magnetic order, a distortion shifts atoms by up to 0.01 Å, which is averaged out in the structure that is given.", "Without a U, the gap in r²SCAN of a compound with moments on an open d shell can be several times too narrow."]}, "run_times": {"this_property": ["Our DFT code, r²SCAN single point with density of states (40 atoms, 4×4×4 k-mesh, 7×7×7 k-mesh for the density of states, spin-polarised): 8.1 min on 16 vCPUs (Intel Xeon)."]}}